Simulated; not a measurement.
{"material": "Fm-3m VN(100) on P-4m2 InGaSb₂(001) [zincblende (100)]", "family": "metals on semiconductors and insulators", "design": {"substrate": "InGaSb2", "film": "VN", "fit": 1}, "method": "One abrupt interface between two stoichiometric slabs in vacuum, at 0 K, with the film strained to the substrate. Indices are on the axes of each space group's standard setting. Each crystal was relaxed beforehand in r²SCAN+rVV10 in VASP. The learned potential PET-MAD ranked its faces and endings, and with D3 chose the arrangement, and but for magnetic metals and some other magnets set the film's thinning and inner displacements and each slab's far face, which DFT holds as they are. r²SCAN+rVV10 in our DFT code (PAW, 480 eV, dipole correction) relaxed up to 6 Å on each side of the interface, and the same atoms of each slab alone, for up to three pairs of endings. The values are those of the pair with the highest work of separation less the cost of its two cuts, which is the potential's less what the bare slabs gain in DFT. Band edges are those of the unstrained bulk crystals in HSE06, plus any spin–orbit shift from r²SCAN in VASP, lined up by the atoms' potentials in each slab's middle, and followed to the interface along any field there.", "check_against_measurements": {"summary": "The barriers were compared with published measurements on 249 pairs, whatever face was measured and with a pair's two barriers related by its measured gap, and were 0.45 eV off for electrons and 0.53 for holes (root mean square), with the largest misses on wide gaps. Their differences between two substrates under one metal beat predicting none, though for electrons only narrowly without the gaps of over 5 eV, but those between two metals on one substrate didn't: they were 0.44 eV off against 0.38, though 70% of those measured at 0.2 eV or more had the right sign. The works were compared with those of 62 pairs, mostly from liquid drops on ceramics or glass and then raised by 28% (the median by which the solid metals' calculated surface energies exceed their liquids' measured surface tensions), and were 0.76 J/m² too high on average, most of all on nitrides, SiC and diamond, and their differences were worse than predicting none (1.04 against 0.54 J/m²). The dipole is unchecked. Where two metals' barriers were calculated to differ by 0.65 eV or more, the measured difference was typically a third of that, so a ranking of metals is the calculation's, and may not hold in real contacts. The 25 electron barriers that were calculated at 0.6 eV or less, with 1.5 eV or more for holes, were 0.5 eV too low on average. About a fifth of the library was added after this comparison: most of its magnets, ordered alloys and semimetals, every crystal of over 24 atoms, and those with Pr, Nd or a noble gas. Eleven electron barriers with those metals, seven of them Cr's, were then 0.77 eV off, or 0.43 without Cr on BN, which was 2.2 eV too low. Three more were stopped unfinished.", "properties": {"electron barrier": {"bar": "missed, with an error in a change of substrate of 0.63 eV, against a bar of 0.40 and 1.31 for predicting no change", "least_change_taken_as_resolved": "0.65 eV"}, "hole barrier": {"bar": "missed, with an error in a change of substrate of 0.80 eV, against a bar of 0.40 and 1.71 for predicting no change", "least_change_taken_as_resolved": "0.8 eV"}}, "failed": {"a barrier's change between two metals on one substrate": "an error of 0.44 eV, against a bar of 0.40 and 0.38 for predicting no change", "work of separation": "an error in a change of 1.04 J/m², against a bar of 0.45 and 0.54 for predicting no change"}}, "warnings": ["Under this face, InGaSb₂'s ordered cell has planes with unlike shares of In and Ga, where a random alloy's are alike. So its bare levels and the values belong to this ordering and ending, and needn't be the alloy's.", "VN is taken to have no magnetic order, and so has no spin here, whether or not r²SCAN would give it a moment.", "InGaSb₂ is a small ordered cell, which stands for a crystal whose mixed atoms are usually disordered. Its gap and band edges may differ from a random one's by a few tenths of an eV.", "Nothing tests how far the two crystals would react in time, or whether this interface could be grown. Other faces, endings or oxygen contents can give very different values."], "caution": "Some of these results are doubtful; see the notes after them.", "substrate": {"formula": "InGaSb2", "space_group": "P-4m2", "lattice_lengths_A": [4.445, 4.445, 6.388], "face": "(001)", "cells_in_the_ending": 2, "outer_planes_before_relaxing": "Ga, Sb₂ at 1.5 Å", "on_the_relaxed_bare_face": "each element's outermost atom lies at a depth of 0.0 Å for Sb, 0.0 Å for Ga and 1.8 Å for In", "hse06_gap_eV": 0.11, "r2scan_rvv10_gap_without_spin_orbit_coupling_eV": 0.06, "spin_orbit_coupling_included": true, "bare_ionisation_energy_eV": 4.37, "bare_electron_affinity_eV": 4.26}, "film": {"formula": "VN", "space_group": "Fm-3m", "lattice_lengths_A": [4.099, 4.099, 4.099], "face": "(100)", "cells_in_the_ending": 1, "outer_planes_before_relaxing": "VN, VN at 2.0 Å", "on_the_relaxed_bare_face": "each element's outermost atom lies at a depth of 0.0 Å for N and 0.4 Å for V", "note": "The lattice lengths are the unstrained crystal's, and the bare levels the strained film's.", "bare_work_function_eV": 3.77}, "fit": "5 cells of VN(100) on 2 of InGaSb₂(001), with [031] along [110], in 39.5 Å² and 92 atoms; the film is strained by −3.0% and −3.0% in the plane and +2.0% along its normal", "values": {"electron_barrier_eV": 0.24, "hole_barrier_eV": -0.12, "work_of_separation_J_per_m2": 0.65, "shortest_distance_across_A": 2.29, "interface_dipole_eV": -0.72}, "standard_errors": {"work_of_separation_J_per_m2": 0.02, "electron_barrier_eV": 0.23, "hole_barrier_eV": 0.23, "interface_dipole_eV": 0.31, "shortest_distance_across_A": 0.27}, "definitions": {"electron_barrier_eV": "The substrate's conduction edge less the Fermi level.", "hole_barrier_eV": "The Fermi level less the substrate's valence edge.", "work_of_separation_J_per_m2": "The energy to part the interface into two relaxed slabs, with the film still strained.", "shortest_distance_across_A": "The shortest distance between an atom of the substrate and one of the film.", "interface_dipole_eV": "How far joining raises the film's levels against the substrate's, from where a common vacuum level puts them.", "standard_errors": "Rough allowances for tied endings, a field in a slab, charge in r²SCAN's bands or a semimetal's gap on the k-mesh. They aren't statistical, and leave out the method's own error."}, "search": ["the learned potential PET-MAD, with D3's dispersion, relaxed 32 placings of 2 pairs of endings, and has a work of separation of 0.88 J/m² for this one", "InGaSb₂(001) is made neutral by a partly filled outer plane, and ends, before relaxing and in 2 cells of its face, in Ga, Sb₂ at 1.5 Å", "VN ends, before relaxing and in one cell of its face, in VN, VN at 2.0 Å", "InGaSb₂'s indices are on its ordered cell's axes, and its (001) is the (100) face of its parent zincblende"], "other_endings": ["in the same DFT with InGaSb₂ ending in In, Sb₂ at 1.7 Å, which ranks 0.00 J/m² behind: electron barrier 0.02 eV, hole barrier 0.09 eV, dipole −0.25 eV and work of separation 0.69 J/m², with a bare ionisation energy of 4.11 eV for InGaSb₂ and N–In nearest across (its joined cell's furthest atom, of In, moved 1.42 Å; less sure, for charge in r²SCAN's own bands, a rearranged joined cell and a rearranged bare slab)", "another pair of endings ties with the first, in this ranking or in the potential's alone, so its values could have come first"], "bonding": "shortest distance across 2.29 Å (N–Ga, the film's atom first); contacts within 1.17 times their covalent radii and 0.7 Å of both atoms' shortest: V–Ga 2.5 per nm² at 2.63 Å, V–Sb 5.1 per nm² at 2.98–3.08 Å", "structure": {"cell_A": [[4.445, 4.445, 0.0], [-4.445, 4.445, 0.0], [0.0, 0.0, 50.4]], "symbols": "Ga Sb Sb In In Sb Sb Ga Ga Sb Sb In In Sb Sb Ga Ga Sb Sb In In Sb Sb Ga Ga Sb Sb In In Sb Sb Ga V N V N V N V N V N V N V N V N V N V N V N V N V N V N V N V N V N V N V N V N V N V N V N V N V N V N V N V N V N V N", "substrate_atoms": 32, "positions_from_the_learned_potential_A": [[2.22, 2.22, 7.09], [2.22, 4.73, 7.1], [-2.22, 4.17, 7.1], [0.0, 0.0, 8.88], [-0.0, 4.45, 8.88], [-0.0, 6.67, 10.62], [0.01, 2.23, 10.62], [2.22, 2.22, 12.08], [-2.22, 2.22, 12.08], [2.22, 4.44, 13.57], [-2.22, 4.44, 13.57], [0.0, 0.0, 15.28], [0.0, 4.44, 15.28], [0.0, 6.67, 16.99], [0.0, 2.22, 16.99], [2.22, 2.22, 18.47], [-2.22, 2.22, 18.47], [2.22, 4.44, 19.96], [-2.22, 4.44, 19.96], [0.0, 0.0, 21.67], [0.0, 4.44, 21.67], [0.0, 6.67, 23.37], [0.0, 2.22, 23.37], [2.22, 2.22, 24.86], [-2.22, 2.22, 24.86], [2.25, 4.45, 26.35], [-2.26, 4.44, 26.33], [0.01, 8.87, 28.12], [-0.02, 4.46, 27.97], [-0.26, 6.59, 29.8], [0.28, 2.3, 29.75], [2.27, 6.52, 30.56], [-0.89, 4.45, 43.03], [0.89, 5.34, 43.31], [-1.77, 6.23, 41.23], [-0.88, 4.45, 41.06], [-0.89, 4.46, 39.01], [-1.77, 6.23, 39.01], [-1.98, 6.27, 37.07], [-1.04, 4.52, 36.88], [-1.02, 4.5, 34.69], [-1.92, 6.28, 34.89], [-1.94, 6.28, 32.89], [-1.04, 4.51, 32.63], [1.78, 3.56, 43.03], [3.56, 4.45, 43.31], [0.89, 5.34, 41.23], [1.78, 3.56, 41.06], [1.78, 3.57, 39.01], [0.89, 5.35, 39.01], [0.73, 5.38, 37.07], [1.61, 3.6, 36.88], [1.59, 3.61, 34.69], [0.75, 5.39, 34.9], [0.69, 5.35, 32.89], [1.68, 3.63, 32.62], [-1.78, 1.79, 43.03], [0.01, 2.68, 43.31], [-2.66, 3.56, 41.23], [-1.77, 1.79, 41.06], [-1.77, 1.79, 39.01], [-2.66, 3.57, 39.01], [-2.83, 3.67, 37.06], [2.49, 6.31, 36.87], [2.5, 6.27, 34.66], [-2.81, 3.63, 34.9], [-2.83, 3.73, 32.93], [2.49, 6.32, 32.6], [0.89, 0.9, 43.03], [-1.77, 6.23, 43.31], [0.0, 2.68, 41.23], [0.89, 0.9, 41.06], [0.89, 0.9, 39.01], [0.0, 2.68, 39.01], [-0.22, 2.74, 37.06], [0.7, 0.96, 36.88], [0.73, 0.99, 34.71], [-0.18, 2.72, 34.86], [-0.04, 2.76, 32.78], [0.73, 0.96, 32.66], [0.0, 7.12, 43.03], [-2.66, 3.57, 43.31], [3.56, 4.45, 41.23], [0.01, 7.12, 41.06], [0.0, 7.12, 39.01], [3.56, 4.46, 39.01], [3.32, 4.54, 37.07], [-0.16, 7.18, 36.93], [-0.12, 7.14, 34.78], [3.4, 4.49, 34.89], [3.41, 4.5, 32.92], [-0.14, 7.18, 32.81]], "relaxed_positions_A": [[2.22, 2.22, 7.09], [2.22, 4.73, 7.1], [-2.22, 4.17, 7.1], [0.0, 0.0, 8.88], [0.0, 4.45, 8.88], [-0.0, 6.67, 10.62], [0.01, 2.23, 10.62], [2.22, 2.22, 12.08], [-2.22, 2.22, 12.08], [2.22, 4.44, 13.57], [-2.22, 4.44, 13.57], [0.0, 0.0, 15.28], [0.0, 4.44, 15.28], [0.0, 6.67, 16.99], [0.0, 2.22, 16.99], [2.22, 2.22, 18.47], [-2.22, 2.22, 18.47], [2.22, 4.44, 19.96], [-2.22, 4.44, 19.96], [0.0, 0.0, 21.67], [0.0, 4.44, 21.67], [0.0, 6.67, 23.37], [0.0, 2.22, 23.37], [2.22, 2.22, 24.86], [-2.22, 2.22, 24.86], [2.29, 4.46, 26.34], [-2.3, 4.42, 26.34], [-0.01, 8.85, 28.2], [-0.01, 4.48, 27.9], [-0.32, 6.51, 29.82], [0.28, 2.35, 29.7], [2.23, 7.07, 30.42], [-0.57, 4.65, 42.98], [1.22, 5.54, 43.26], [-1.45, 6.43, 41.18], [-0.56, 4.65, 41.01], [-0.56, 4.65, 38.96], [-1.45, 6.43, 38.96], [-1.47, 6.42, 37.01], [-0.56, 4.65, 36.78], [-0.56, 4.72, 34.56], [-1.49, 6.46, 34.75], [-1.43, 6.41, 32.69], [-0.56, 4.59, 32.5], [2.1, 3.76, 42.98], [3.88, 4.65, 43.26], [1.21, 5.54, 41.18], [2.11, 3.76, 41.01], [2.1, 3.77, 38.96], [1.21, 5.54, 38.96], [1.21, 5.54, 37.02], [2.1, 3.76, 36.79], [2.03, 3.77, 34.55], [1.24, 5.55, 34.79], [1.11, 5.49, 32.76], [2.13, 3.77, 32.51], [-1.45, 1.98, 42.98], [0.33, 2.87, 43.26], [-2.34, 3.76, 41.18], [-1.45, 1.98, 41.01], [-1.45, 1.99, 38.96], [-2.34, 3.77, 38.96], [-2.35, 3.78, 37.0], [2.98, 6.44, 36.79], [3.02, 6.43, 34.54], [-2.33, 3.78, 34.72], [-2.33, 3.88, 32.73], [2.94, 6.43, 32.51], [1.21, 1.1, 42.98], [-1.45, 6.43, 43.26], [0.33, 2.87, 41.18], [1.22, 1.1, 41.01], [1.21, 1.1, 38.96], [0.33, 2.88, 38.96], [0.32, 2.86, 37.01], [1.2, 1.09, 36.76], [1.18, 1.13, 34.54], [0.29, 2.89, 34.74], [0.41, 2.78, 32.65], [1.22, 1.07, 32.42], [0.32, 7.32, 42.98], [-2.34, 3.76, 43.26], [3.88, 4.65, 41.18], [0.33, 7.32, 41.01], [0.33, 7.32, 38.96], [3.88, 4.65, 38.96], [3.85, 4.67, 37.01], [0.31, 7.33, 36.82], [0.34, 7.28, 34.62], [3.87, 4.63, 34.74], [3.89, 4.67, 32.77], [0.34, 7.33, 32.65]], "largest_force_eV_per_A": 0.066}, "notes_on_the_results": {"known_limit": "Against measurements of liquid metals on crystals with a gap, this method's works of separation did worse than predicting no change. They are those of ideal, clean faces, and can be many times the measured ones, above all on diamond, SiC and nitrides. ", "warnings": ["InGaSb₂'s bare levels, and so the dipole, are those of its partly filled plane, and may be far from a real surface's. So may the line-up, where the crystals hardly bond.", "r²SCAN inverts InGaSb₂'s bands, at least with spin–orbit coupling, so its shifts are those of its p and s levels at Γ, which were told apart once beforehand. Its edges are less sure for that.", "The Fermi level has reached r²SCAN's own valence band, whose carriers hold it back, so the barriers are less sure. The edges are read just behind the relaxed atoms.", "A negative barrier's size isn't reliable, since the edges were corrected after the charge had settled, and the k-mesh misses the band's extremum. It means that there is little or no barrier, and that the other is about the gap.", "Alone, the slab of InGaSb₂ has rearranged, moving an atom of Ga by 1.4 Å. Its bare levels are that slab's, and the work is measured against it."]}, "run_times": ["structure search with the learned potential PET-MAD and D3 (92 atoms): 190 s on 16 vCPUs (AMD EPYC).", "r²SCAN+rVV10 potentials and edges of a bulk crystal in our DFT code (4 atoms): 4 s on 16 vCPUs (AMD EPYC).", "HSE06 band edges of a bulk crystal in our DFT code (4 atoms): 6 s on 16 vCPUs (AMD EPYC).", "r²SCAN+rVV10 relaxation of a slab in our DFT code, 6 runs (32 to 92 atoms): 43 to 1,352 s each on 16 vCPUs (AMD EPYC, Intel Xeon).", "r²SCAN+rVV10 single point of a slab in our DFT code, 5 runs (32 to 92 atoms): 33 to 183 s each on 16 vCPUs (AMD EPYC, Intel Xeon)."]}